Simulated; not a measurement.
{"formula": "Zr3Ru4Al", "space_group": "R-3m", "property": "orbital make-up of the electronic states", "method": {"name": "r²SCAN, with Löwdin's projections of the states", "program": "our DFT code", "known_error": "In our tests on 61 crystals, our DFT code and VASP agreed within 0.05 eV on a centre and 1 point on a share nine times in ten, but another choice of orbitals often changes a share by 10 to 60% of itself, and typically moves a centre by 0.1 eV, or by 0.3 for an early metal's d and 0.7 for a metal's p."}, "notes": ["Our DFT code projects the states on free atoms' orbitals, made orthogonal by Löwdin's method, and our own script averages over energy, so counts and shares are approximate.", "A shell's centre is the mean energy of the middle 80% of its filled states, over all its element's atoms, and its marks are the means around their 10% and 90% points. Its count includes its share of the bonds, so a formally empty shell has one too.", "Energies are from the Fermi level, and states are counted down to −12 eV, or −17 for Zr 4d and Al 3p. A shell may have gaps between its marks, so its centre is a mean and needn't be a level. Weight in a distant band can pull a mark far out, and the centre too.", "Densities of states are of both spins, and are converged to about 5%, except beside narrow peaks and in dips. Those at the Fermi level are averaged over about 0.1 eV, so beside a steep edge they take in its tail.", "The rest of the states lies in shells that aren't named, such as most elements' outer s, or in no orbital, as between the atoms. Most metals' empty p shells aren't projected on, so their neighbours' counts and shares take in part of that weight."], "caution": "The crystal's structure or ground state is in some doubt; see the notes after the results.", "structure": {"cell": {"a": 4.52, "c": 22.154}, "sites": [["Zr", "3a", 0, 0, 0], ["Zr", "6c", 0, 0, 0.2448], ["Ru", "6c", 0, 0, 0.1245], ["Ru", "6c", 0, 0, 0.3759], ["Al", "3b", 0, 0, 0.5]], "relaxed_in": "r²SCAN", "starting_structure": "a guess, made by putting other elements into another crystal's structure, and relaxing or resizing it with learned potentials"}, "values": {"filled_shells": {"Zr 4d": {"electrons_per_atom": 2.9, "centre_eV": -2.65, "lower_mark_eV": -4.3, "upper_mark_eV": -0.8}, "Ru 4d": {"electrons_per_atom": 7.4, "centre_eV": -2.3, "lower_mark_eV": -3.9, "upper_mark_eV": -0.9}, "Al 3p": {"electrons_per_atom": 2.1, "centre_eV": -3.22, "lower_mark_eV": -4.7, "upper_mark_eV": -0.9}}, "states_at_the_fermi_level_per_eV_per_atom": 0.38, "mean_states_per_eV_per_atom_in_ranges_from_the_fermi_level": {"−1.5 to 0 eV": 0.97, "−0.3 to 0 eV": 0.46, "0 to 0.3 eV": 0.27, "0 to 1.5 eV": 0.38}, "shares_at_the_fermi_level_percent": {"Ru 4d": 38, "Zr 4d": 26, "Al 3p": 9, "the rest": 27}, "states_at_the_fermi_level_per_eV_per_atom_of_its_element": {"Zr 4d": 0.27, "Ru 4d": 0.29, "Al 3p": 0.27}}, "ground_state": {"method": "r²SCAN", "program": "our DFT code", "energy_above_hull_meV_per_atom": 0, "magnetic_order": "none"}, "notes_on_the_results": {"notes": ["Within 1.5 eV of the Fermi level the density of states, per eV and atom and averaged over about 0.1 eV, is highest (1.81) at −1.30 eV. Within 1.5 eV of the Fermi level it is lowest (0.065) at +0.65 eV.", "The remaining notes are on the crystal's structure and ground state.", "Learned potentials relaxed some other structures of this formula and put them higher, and DFT didn't calculate them, so one may still be lower."]}, "run_times": {"this_property": ["Our DFT code, r²SCAN single point with density of states (8 atoms, 9×9×9 k-mesh, 17×17×17 k-mesh for the density of states): 20 s on 16 vCPUs (AMD EPYC)."]}}